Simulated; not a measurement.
{"series": "Wet etching by OH⁻ with N(CH₃)₄⁺, with 3 further water molecules: Si–OSi(OH)₃, with OH or F on the centre", "what_changes": "the number of F groups on the centre", "about": "These values are gathered from the members' own records, and the series may have further members that aren't given here. A pair of members is compared in the methods that have both. The methods disagree on it if two put it in opposite orders, each by more than any stated margin, and it's otherwise too close to tell if one is within that margin. Signs are counted likewise. A percentage is null where the mean size is within the margin. Agreement between methods doesn't show that they're right.", "quantities": [{"quantity": "the free-energy barrier at 25 °C, in kJ/mol, as the largest rise from the separate reactants, their complex or an intermediate", "methods_and_checks": ["Each cluster is a free molecule, whose name gives the bond that breaks after a dash, or as atoms 1 and 2 of its SMILES, and one step's rate isn't a film's etch rate. The functionals' values are def2-TZVPD single points by PySCF 2.15.1, in SMD water unless another continuum is named, on B3LYP-D4's structures, which a learned potential proposed, and with B3LYP-D4's vibrations. Any CCSD(T) is Psi4 1.11's DLPNO, with MP2's correction to the basis limit and ωB97M-V's solvation. The separate reactants are the cluster alone, and the etchant with its waters, each at 1 mol/L but for water, which is pure. Every method's barrier is along the path whose top is the lowest found by ωB97M-V, though it may start from a minimum beside that path, and every method's highest free energy is on that same path, which needn't be the lowest by the other methods. These calculations missed their check against measurements. ωB97M-V's barriers are 13 kJ/mol (17%) off on average for molecules in water, and order 49 of 53 clearly different pairs rightly, but its differences are about as far off as the measured ones are large. Against films' etch rates it's 27 kJ/mol (30%) off for Si, Ge and their compounds, and 44 (54%) too low for metals' oxides. It orders only 24 of 35 clear pairs of films rightly, and wrongly makes nitride faster than silica in dilute HF, and Ge slower than Si in H₂O₂.", "Water's own path also runs in such a bath, so a barrier above water's doesn't mean that this etchant slows the step.", "The etchant's parts start together, and the cost of bringing them together from a dilute bath is left out."], "members": [{"member": "Si(OH)₃–OSi(OH)₃", "note": "Associative. Its zero leaves out the coming together of C₄H₁₂N⁺ and OH⁻ from a dilute bath, whose free energy is +6 kJ/mol by ωB97M-V at 1 mol/L, from three waters round each.", "ωB97M-V": 58.3, "PBE0-D3(BJ)": 58.1, "r²SCAN-D4": 53.5, "LC-ωPBE-D3(BJ)": 55.7, "ωB97M-V in C-PCM": 56.3}, {"member": "Si(OH)₂F–OSi(OH)₃", "note": "Associative. Its zero leaves out the coming together of C₄H₁₂N⁺ and OH⁻ from a dilute bath, whose free energy is +6 kJ/mol by ωB97M-V at 1 mol/L, from three waters round each.", "ωB97M-V": 43.1, "PBE0-D3(BJ)": 49.3, "r²SCAN-D4": 46.3, "LC-ωPBE-D3(BJ)": 47.6, "ωB97M-V in C-PCM": 47.9}, {"member": "Si(OH)F₂–OSi(OH)₃", "note": "Associative. Its zero leaves out the coming together of C₄H₁₂N⁺ and OH⁻ from a dilute bath, whose free energy is +6 kJ/mol by ωB97M-V at 1 mol/L, from three waters round each.", "ωB97M-V": 73.4, "PBE0-D3(BJ)": 67.0, "r²SCAN-D4": 64.9, "LC-ωPBE-D3(BJ)": 75.8, "ωB97M-V in C-PCM": 69.6}, {"member": "SiF₃–OSi(OH)₃", "note": "Associative. Its zero leaves out the coming together of C₄H₁₂N⁺ and OH⁻ from a dilute bath, whose free energy is +6 kJ/mol by ωB97M-V at 1 mol/L, from three waters round each. Its record lists a doubt.", "ωB97M-V": 69.3, "PBE0-D3(BJ)": 67.5, "r²SCAN-D4": 58.1, "LC-ωPBE-D3(BJ)": 64.3, "ωB97M-V in C-PCM": 78.4}], "agreement": {"margin": 4.0, "all methods": {"on_each_member's_sign": {"agree": 4, "disagree": 0}, "on_each_pair's_order": {"agree": 5, "disagree": 1}}, "PBE0-D3(BJ) against ωB97M-V": {"on_each_member's_sign": {"agree": 4, "disagree": 0}, "on_each_pair's_order": {"agree": 5, "disagree": 0, "too_close_to_tell": 1}, "mean_difference": -0.55, "mean_absolute_difference_as_percent_of_the_mean_size": 6.0, "mean_absolute_difference_in_changes_between_members_as_percent_of_their_mean_size": 38.7}, "r²SCAN-D4 against ωB97M-V": {"on_each_member's_sign": {"agree": 4, "disagree": 0}, "on_each_pair's_order": {"agree": 6, "disagree": 0}, "mean_difference": -5.32, "mean_absolute_difference_as_percent_of_the_mean_size": 11.3, "mean_absolute_difference_in_changes_between_members_as_percent_of_their_mean_size": 46.0}, "LC-ωPBE-D3(BJ) against ωB97M-V": {"on_each_member's_sign": {"agree": 4, "disagree": 0}, "on_each_pair's_order": {"agree": 6, "disagree": 0}, "mean_difference": -0.175, "mean_absolute_difference_as_percent_of_the_mean_size": 5.9, "mean_absolute_difference_in_changes_between_members_as_percent_of_their_mean_size": 32.9}, "ωB97M-V in C-PCM against ωB97M-V": {"on_each_member's_sign": {"agree": 4, "disagree": 0}, "on_each_pair's_order": {"agree": 5, "disagree": 1}, "mean_difference": 2.02, "mean_absolute_difference_as_percent_of_the_mean_size": 8.1, "mean_absolute_difference_in_changes_between_members_as_percent_of_their_mean_size": 44.7}}}, {"quantity": "the path's highest free energy above the separate reactants at 25 °C, in kJ/mol", "methods_and_checks": ["Each cluster is a free molecule, whose name gives the bond that breaks after a dash, or as atoms 1 and 2 of its SMILES, and one step's rate isn't a film's etch rate. The functionals' values are def2-TZVPD single points by PySCF 2.15.1, in SMD water unless another continuum is named, on B3LYP-D4's structures, which a learned potential proposed, and with B3LYP-D4's vibrations. Any CCSD(T) is Psi4 1.11's DLPNO, with MP2's correction to the basis limit and ωB97M-V's solvation. The separate reactants are the cluster alone, and the etchant with its waters, each at 1 mol/L but for water, which is pure. Every method's barrier is along the path whose top is the lowest found by ωB97M-V, though it may start from a minimum beside that path, and every method's highest free energy is on that same path, which needn't be the lowest by the other methods. These calculations missed their check against measurements. ωB97M-V's barriers are 13 kJ/mol (17%) off on average for molecules in water, and order 49 of 53 clearly different pairs rightly, but its differences are about as far off as the measured ones are large. Against films' etch rates it's 27 kJ/mol (30%) off for Si, Ge and their compounds, and 44 (54%) too low for metals' oxides. It orders only 24 of 35 clear pairs of films rightly, and wrongly makes nitride faster than silica in dilute HF, and Ge slower than Si in H₂O₂.", "Water's own path also runs in such a bath, so a barrier above water's doesn't mean that this etchant slows the step.", "The etchant's parts start together, and the cost of bringing them together from a dilute bath is left out."], "members": [{"member": "Si(OH)₃–OSi(OH)₃", "ωB97M-V": 22.8, "PBE0-D3(BJ)": 16.9, "r²SCAN-D4": 10.9, "LC-ωPBE-D3(BJ)": 22.4, "ωB97M-V in C-PCM": 9.5}, {"member": "Si(OH)₂F–OSi(OH)₃", "ωB97M-V": -4.0, "PBE0-D3(BJ)": -2.3, "r²SCAN-D4": -7.1, "LC-ωPBE-D3(BJ)": 3.0, "ωB97M-V in C-PCM": -14.0}, {"member": "Si(OH)F₂–OSi(OH)₃", "ωB97M-V": -15.1, "PBE0-D3(BJ)": -12.2, "r²SCAN-D4": -19.3, "LC-ωPBE-D3(BJ)": -8.3, "ωB97M-V in C-PCM": -23.8}, {"member": "SiF₃–OSi(OH)₃", "ωB97M-V": -27.3, "PBE0-D3(BJ)": -21.7, "r²SCAN-D4": -31.0, "LC-ωPBE-D3(BJ)": -26.2, "ωB97M-V in C-PCM": -27.3}], "agreement": {"margin": 4.0, "all methods": {"on_each_member's_sign": {"agree": 3, "disagree": 0, "too_close_to_tell": 1}, "on_each_pair's_order": {"agree": 5, "disagree": 0, "too_close_to_tell": 1}}, "PBE0-D3(BJ) against ωB97M-V": {"on_each_member's_sign": {"agree": 3, "disagree": 0, "too_close_to_tell": 1}, "on_each_pair's_order": {"agree": 6, "disagree": 0}, "mean_difference": 1.07, "mean_absolute_difference_as_percent_of_the_mean_size": 23.3, "mean_absolute_difference_in_changes_between_members_as_percent_of_their_mean_size": 22.1}, "r²SCAN-D4 against ωB97M-V": {"on_each_member's_sign": {"agree": 3, "disagree": 0, "too_close_to_tell": 1}, "on_each_pair's_order": {"agree": 6, "disagree": 0}, "mean_difference": -5.72, "mean_absolute_difference_as_percent_of_the_mean_size": 33.1, "mean_absolute_difference_in_changes_between_members_as_percent_of_their_mean_size": 16.7}, "LC-ωPBE-D3(BJ) against ωB97M-V": {"on_each_member's_sign": {"agree": 3, "disagree": 0, "too_close_to_tell": 1}, "on_each_pair's_order": {"agree": 6, "disagree": 0}, "mean_difference": 3.62, "mean_absolute_difference_as_percent_of_the_mean_size": 22.1, "mean_absolute_difference_in_changes_between_members_as_percent_of_their_mean_size": 17.3}, "ωB97M-V in C-PCM against ωB97M-V": {"on_each_member's_sign": {"agree": 3, "disagree": 0, "too_close_to_tell": 1}, "on_each_pair's_order": {"agree": 5, "disagree": 0, "too_close_to_tell": 1}, "mean_difference": -8.0, "mean_absolute_difference_as_percent_of_the_mean_size": 46.2, "mean_absolute_difference_in_changes_between_members_as_percent_of_their_mean_size": 25.5}}}]}